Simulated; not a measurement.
{"property": "ideal strength in uniaxial strain", "host": "TaAl3", "host_structure": "D0₂₂", "load": "uniaxial strain normal to (0 0 1)", "series": ["Ideal strengths of D0₂₂ TaAl3", "The ideal strength of D0₂₂ crystals in uniaxial strain normal to (0 0 1)"], "definition": "The crystal is stretched along z, the normal to (0 0 1), with that plane's lattice held, as in a film on a rigid substrate. Its atoms relax, and its planes may slide. The x axis is along [1 0 0]. The ideal strength is the first peak of the true stress against the engineering strain, along a path that keeps the cell's periodicity and the symmetry that the load leaves. It is an upper bound for a crystal with no defects, and real ones usually fail far below it.", "method": "r²SCAN, PBEsol and RPBE each relaxed the crystal and followed its own path, in VASP 6.6.1 (a patched build), in a cell of 4 atoms with 3,087 k-points and Methfessel–Paxton smearing of 0.2 eV. All values are from plane waves to 600 eV and the PAW datasets Ta_sv_GW and Al. Stresses were corrected for the basis's Pulay stress. An optimiser of ours relaxed whatever the load's symmetry leaves free, until what was left should change the stress by about 1% or 0.02 GPa, though a point, even the peak, can be some 6% high where the crystal is about to give way. A fall of under 2% or 0.12 GPa isn't counted as a peak. The peak is the highest calculated point, so its strain can be off by half a step, and its stress can be about 2% low. The runs had no spin, and at the highest stress a start from parallel moments found no lower state. r²SCAN's path was tested near its highest stress, and further back if it was unstable there. The test took the phonons by finite displacements (Phonopy), at the 8 wavevectors of a supercell of 32 atoms with 128 k-points, and long waves in every direction from the elastic constants under that stress. It misses instabilities at other wavevectors, and any that has healed by that strain. Wavevectors are in the conventional cell's reciprocal vectors. A long wave's stiffness isn't given where a phonon at Γ is imaginary. There is no spin–orbit coupling, zero-point motion or temperature.", "known_errors": "Values of this sort haven't been checked against measurements. In a sample of cases, a finer k-mesh with less smearing moved most peaks by under 1%, but several metals' by up to 7%. Where a curve pauses, the mesh can also decide whether that pause counts as the first peak, and so change the value severalfold. Single points in a second code, our DFT code, on the same structures gave most peak stresses within 2%, and all over 1 GPa within 6%. A metal's first slope is less certain than its peak. ", "peak_stress_GPa": {"r2SCAN": 32.6, "PBEsol": 31.0, "RPBE": 27.7}, "agreement": "The methods span 4.9 GPa, or 16% of their mean size.", "strain_at_the_peak_percent": {"r2SCAN": 24.0, "PBEsol": 24.0, "RPBE": 24.0}, "how_the_path_ends": {"r2SCAN, PBEsol and RPBE": "The stress passes through a smooth peak."}, "earlier_instability": "In r²SCAN the path becomes unstable at about 15.6% strain and 29.2 GPa, which is 90% of its highest stress, by a soft phonon at q = (0.5, 0.5, 0). Beyond that the crystal would leave this path. It may fail there, or turn into a less symmetric form that carries more, which wasn't followed.", "peak_stress_over_modulus_under_this_load_r2SCAN": 0.108, "unstrained_crystal": {"space_group": "I4/mmm (139)", "conventional_cell_to_which_the_indices_refer": {"r2SCAN": {"a_ang": 3.833, "c_ang": 8.496}, "PBEsol": {"a_ang": 3.83, "c_ang": 8.503}, "RPBE": {"a_ang": 3.882, "c_ang": 8.61}}, "modulus_under_this_load_from_the_elastic_constants_r2SCAN_GPa": 303, "the_same_from_a_parabola_through_the_path's_first_three_points_r2SCAN_GPa": 303, "structure_r2SCAN": {"cell_ang": [[-1.916, 1.916, 4.248], [1.916, -1.916, 4.248], [1.916, 1.916, -4.248]], "atoms_ang": ["Ta 0.000 0.000 0.000", "Al 0.000 0.000 4.248", "Al 0.000 1.916 2.124", "Al 1.916 0.000 2.124"]}}, "path_r2SCAN": {"columns": ["strain_percent", "stress_GPa", "energy_meV_per_atom", "volume_change_percent", "the_Ta–Al_bond_that_stretches_most_ang"], "rows": ["0.0 | 0.01 | 0.0 | 0.0 | 2.861", "1.2 | 3.53 | 2.1 | 1.2 | 2.88", "3.0 | 8.38 | 12.6 | 3.0 | 2.908", "6.0 | 15.4 | 47.7 | 6.0 | 2.957", "9.0 | 21.1 | 101.3 | 9.0 | 3.005", "12.0 | 25.5 | 169.7 | 12.0 | 3.055", "15.0 | 28.8 | 249.2 | 15.0 | 3.105", "18.0 | 30.9 | 336.7 | 18.0 | 3.155", "21.0 | 32.1 | 429.2 | 21.0 | 3.206", "24.0 | 32.6 | 523.9 | 24.0 | 3.257", "27.0 | 32.3 | 618.9 | 27.0 | 3.309", "30.0 | 31.5 | 712.3 | 30.0 | 3.361"]}, "tests_of_stability_r2SCAN": {"columns": ["strain_percent", "lowest_phonon", "stiffness_of_the_softest_long_wave_GPa"], "rows": ["12.0 | 1.88 THz at q = (0.5, 0.5, 0) | 46.8", "15.0 | 0.70 THz at q = (0.5, 0.5, 0) | 38.0", "18.0 | 1.42i THz at q = (0.5, 0.5, 0) | 26.6", "21.0 | 2.12i THz at q = (0.5, 0.5, 0) | –"]}, "path_PBEsol_strain_percent_and_stress_GPa": "0.0 -0.01; 1.2 3.37; 3.0 8.01; 6.0 14.7; 9.0 20.1; 12.0 24.2; 15.0 27.3; 18.0 29.4; 21.0 30.5; 24.0 31.0; 27.0 30.8; 30.0 30.1", "path_RPBE_strain_percent_and_stress_GPa": "0.0 0.01; 1.2 3.11; 3.0 7.36; 6.0 13.4; 9.0 18.3; 12.0 22.0; 15.0 24.7; 18.0 26.5; 21.0 27.4; 24.0 27.7; 27.0 27.4; 30.0 26.7", "at_the_highest_stress_r2SCAN": {"space_group": "I4/mmm (139)", "stresses_xx_yy_zz_yz_xz_xy_GPa_tension_positive": [5.19, 5.19, 32.6, 0.0, 0.0, 0.0], "bonds_in_the_cell_with_their_lengths_unstrained_and_here_ang": ["8 Ta–Al: 2.86 to 3.26", "8 Al–Al: 2.86 to 3.26", "4 Ta–Al: 2.71 to 2.71", "4 Al–Al: 2.71 to 2.71"], "structure": {"cell_ang": [[-1.916, 1.916, 5.267], [1.916, -1.916, 5.267], [1.916, 1.916, -5.267]], "atoms_ang": ["Ta 0.000 0.000 0.000", "Al 0.000 0.000 5.267", "Al 0.000 1.916 2.634", "Al 1.916 0.000 2.634"]}}, "run_times": ["r²SCAN relaxation of the crystal, in VASP (4 atoms): 631 s on 16 vCPUs (AMD EPYC).", "r²SCAN relaxations along the path, in VASP (4 atoms): 1,208 s on 16 vCPUs (AMD EPYC).", "r²SCAN single point at the peak, and a trial of moments, in VASP (4 atoms): 380 s on 16 vCPUs (Intel Xeon).", "r²SCAN phonons and stiffness of the unstrained crystal, in VASP (32 atoms): 1,838 s on 32 vCPUs (Intel Xeon).", "r²SCAN phonons and stiffness of the strained crystal, in VASP, 4 runs (32 atoms): 1,532 to 2,820 s each on 32 vCPUs (AMD EPYC).", "PBEsol relaxation of the crystal, in VASP (4 atoms): 64 s on 16 vCPUs (AMD EPYC).", "PBEsol relaxations along the path, in VASP (4 atoms): 390 s on 16 vCPUs (AMD EPYC).", "RPBE relaxation of the crystal, in VASP (4 atoms): 93 s on 16 vCPUs (AMD EPYC).", "RPBE relaxations along the path, in VASP (4 atoms): 486 s on 16 vCPUs (AMD EPYC)."]}